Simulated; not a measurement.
{"material": "P2₁/c Ca₃WO₆(010) on I-42d ZnSiAs₂(110)", "family": "junctions of semiconductors and insulators", "design": {"substrate": "ZnSiAs2", "film": "Ca3WO6", "fit": 1}, "method": "One abrupt interface between two stoichiometric slabs in vacuum, at 0 K, with the film strained to the substrate. Indices are on the axes of each space group's standard setting. Each crystal was relaxed beforehand in r²SCAN+rVV10 in VASP. The learned potential PET-MAD ranked its faces and endings, and with D3 chose the arrangement, and but for magnetic metals and some other magnets set the film's thinning and inner displacements and each slab's far face, which DFT holds as they are. r²SCAN+rVV10 in our DFT code (PAW, 480 eV, dipole correction) relaxed up to 6 Å on each side of the interface, and the same atoms of each slab alone, for up to three pairs of endings. The values are those of the pair with the highest work of separation less the cost of its two cuts, which is the potential's less what the bare slabs gain in DFT. Band edges are those of the unstrained bulk crystals in HSE06, plus any spin–orbit shift from r²SCAN in VASP, lined up by the atoms' potentials in each slab's middle, and followed to the interface along any field there.", "check_against_measurements": {"summary": "The valence offsets were compared with published measurements on 103 pairs, whatever face was measured, and the conduction offsets on 40, many of them derived from measured gaps. They were 0.91 and 0.93 eV off (root mean square). Half of the valence offsets were within 0.38 eV, but 19 missed by over 1 eV, and the worst by 3.9 eV. Sorted afterwards, those with a face that is said to be made neutral by a partly filled plane, or with a warning of a field, did no better than predicting no change, and those with a gap of over 6 eV were about 1.2 eV off. The work and the dipole are unchecked. About a fifth of the library was added after this comparison: most of its magnets, ordered alloys and semimetals, every crystal of over 24 atoms, and those with Pr, Nd or a noble gas.", "properties": {"valence offset": {"bar": "missed, with a mean error in a change of 0.92 eV, against a bar of 0.35 and 1.76 for predicting no change", "least_change_taken_as_resolved": "0.95 eV"}, "conduction offset": {"bar": "missed, with a mean error in a change of 0.70 eV, against a bar of 0.35 and 1.42 for predicting no change", "least_change_taken_as_resolved": "0.95 eV"}}}, "known_limit": "Our DFT code often warns that a k-mesh, which is shifted off Γ, lacks the crystal's symmetry. For 107 bulk crystals with that warning, the HSE06 gaps were within 0.1 eV of VASP's. Its effect on the slabs is untested.", "warnings": ["Nothing tests how far the two crystals would react in time, or whether this interface could be grown. Other faces, endings or oxygen contents can give very different values."], "substrate": {"formula": "ZnSiAs2", "space_group": "I-42d", "lattice_lengths_A": [5.592, 5.592, 10.902], "face": "(110)", "cells_in_the_ending": 1, "outer_planes_before_relaxing": "ZnSiAs₂, ZnSiAs₂ at 2.0 Å", "on_the_relaxed_bare_face": "each element's outermost atom lies at a depth of 0.0 Å for As, 0.8 Å for Zn and 0.9 Å for Si", "hse06_gap_eV": 1.69, "r2scan_rvv10_gap_without_spin_orbit_coupling_eV": 1.37, "spin_orbit_coupling_included": true, "bare_ionisation_energy_eV": 5.37, "bare_electron_affinity_eV": 3.68}, "film": {"formula": "Ca3WO6", "space_group": "P2_1/c", "lattice_lengths_A": [5.518, 5.811, 9.664], "face": "(010)", "cells_in_the_ending": 1, "outer_planes_before_relaxing": "O₂, CaO at 1.0 Å, CaW at 1.3 Å, CaO at 1.6 Å", "on_the_relaxed_bare_face": "each element's outermost atom lies at a depth of 0.0 Å for O, 0.6 Å for Ca and 1.2 Å for W", "note": "The lattice lengths are the unstrained crystal's, and the bare levels the strained film's.", "hse06_gap_eV": 4.62, "r2scan_rvv10_gap_without_spin_orbit_coupling_eV": 3.63, "spin_orbit_coupling_included": true, "bare_ionisation_energy_eV": 7.39, "bare_electron_affinity_eV": 2.77}, "fit": "2 cells of Ca₃WO₆(010) on 2 of ZnSiAs₂(110), with [101] along [1-10], in 86.2 Å² and 236 atoms; the film is strained by −0.6% and −1.4% in the plane and +0.8% along its normal", "values": {"valence_offset_eV": -3.76, "conduction_offset_eV": -0.84, "work_of_separation_J_per_m2": 1.41, "shortest_distance_across_A": 1.67, "interface_dipole_eV": -1.74, "alignment": "staggered (type II), with the lower conduction edge in Ca₃WO₆ and the higher valence edge in ZnSiAs₂"}, "standard_errors": {}, "definitions": {"valence_offset_eV": "The film's valence edge less the substrate's.", "conduction_offset_eV": "The film's conduction edge less the substrate's.", "work_of_separation_J_per_m2": "The energy to part the interface into two relaxed slabs, with the film still strained.", "shortest_distance_across_A": "The shortest distance between an atom of the substrate and one of the film.", "interface_dipole_eV": "How far joining raises the film's levels against the substrate's, from where a common vacuum level puts them."}, "search": ["the learned potential PET-MAD, with D3's dispersion, relaxed 64 placings of 2 pairs of endings, and has a work of separation of 1.49 J/m² for this one", "ZnSiAs₂ ends, before relaxing and in one cell of its face, in ZnSiAs₂, ZnSiAs₂ at 2.0 Å", "Ca₃WO₆ ends, before relaxing and in one cell of its face, in O₂, CaO at 1.0 Å, CaW at 1.3 Å, CaO at 1.6 Å"], "other_endings": ["in the same DFT with Ca₃WO₆ ending in O, O at 0.6 Å, CaO at 1.3 Å, CaW at 1.6 Å (the cut goes through a plane of O₂, and leaves it partly filled, with O), which ranks 0.48 J/m² behind: valence offset −3.17 eV, conduction offset −0.24 eV, dipole −1.11 eV and work of separation 0.98 J/m², with a bare ionisation energy of 7.43 eV for Ca₃WO₆ and O–Si nearest across (its joined cell's furthest atom, of Si, moved 0.72 Å)"], "bonding": "shortest distance across 1.67 Å (O–Si, the film's atom first); contacts within 1.17 times their covalent radii and 0.7 Å of both atoms' shortest: O–Si 2.3 per nm² at 1.67–1.73 Å, O–Zn 2.3 per nm² at 1.97–2.17 Å, Ca–As 9.3 per nm² at 2.86–3.29 Å", "structure": {"cell_A": [[4.643, 6.401, 0.0], [-8.825, 6.401, 0.0], [0.0, 0.0, 57.6]], "symbols": "As Zn Si As As Zn Si As As Zn Si As As Zn Si As As Zn Si As As Zn Si As As Zn Si As As Zn Si As As Zn Si As As Zn Si As As Zn Si As As Zn Si As As Zn Si As As Zn Si As As Zn Si As As Zn Si As As Zn Si As As Zn Si As As Zn Si As As Zn Si As As Zn Si As As Zn Si As As Zn Si As As Zn Si As O O Ca O Ca W O Ca O O O O Ca O Ca W O Ca O O O O Ca O Ca W O Ca O O O O Ca O Ca W O Ca O O O O Ca O Ca W O Ca O O O O Ca O Ca W O Ca O O O O Ca O Ca W O Ca O O O O Ca O Ca W O Ca O O O O Ca O Ca W O Ca O O O O Ca O Ca W O Ca O O O O Ca O Ca W O Ca O O O O Ca O Ca W O Ca O O O O Ca O Ca W O Ca O O O O Ca O Ca W O Ca O O", "substrate_atoms": 96, "positions_from_the_learned_potential_A": [[1.37, 3.94, 7.19], [-2.8, 9.41, 7.99], [-5.17, 6.02, 8.01], [-3.1, 7.0, 7.49], [-6.55, 7.2, 9.48], [2.26, 3.27, 9.43], [-2.06, 6.39, 9.52], [-4.23, 10.42, 9.63], [-3.14, 7.22, 11.48], [-5.44, 6.41, 11.54], [-3.14, 9.58, 11.54], [1.19, 3.96, 11.56], [-4.27, 10.36, 13.45], [-2.09, 6.4, 13.5], [2.32, 3.2, 13.5], [-6.53, 7.24, 13.55], [1.25, 4.04, 15.43], [-3.14, 9.6, 15.48], [-5.46, 6.4, 15.48], [-3.22, 7.16, 15.53], [-6.59, 7.16, 17.41], [2.32, 3.2, 17.46], [-2.09, 6.4, 17.46], [-4.21, 10.44, 17.51], [-3.16, 7.24, 19.38], [-5.46, 6.4, 19.43], [-3.14, 9.6, 19.43], [1.19, 3.96, 19.48], [-4.27, 10.36, 21.36], [-2.09, 6.4, 21.41], [2.32, 3.2, 21.41], [-6.53, 7.24, 21.46], [1.25, 4.04, 23.34], [-3.14, 9.6, 23.39], [-5.46, 6.4, 23.39], [-3.22, 7.16, 23.44], [-6.58, 7.19, 25.31], [2.28, 3.23, 25.41], [-2.1, 6.38, 25.37], [-4.24, 10.45, 25.35], [-3.17, 7.24, 27.28], [-5.47, 6.41, 27.34], [-3.13, 9.6, 27.24], [1.14, 3.97, 27.45], [-4.24, 10.22, 29.17], [-4.08, 12.71, 29.23], [-6.44, 9.45, 29.24], [-6.4, 7.11, 29.45], [-5.36, 3.94, 7.19], [-0.71, 3.01, 7.99], [1.56, 6.02, 8.01], [3.63, 7.0, 7.49], [0.18, 7.2, 9.48], [-4.47, 3.27, 9.43], [-8.79, 6.39, 9.52], [-2.14, 4.02, 9.63], [-1.05, 0.82, 11.48], [1.29, 6.41, 11.54], [-1.05, 3.18, 11.54], [-0.9, 10.36, 11.56], [-2.18, 3.96, 13.45], [4.64, 6.4, 13.5], [0.23, 9.6, 13.5], [0.2, 7.24, 13.55], [-5.49, 4.04, 15.43], [-1.05, 3.2, 15.48], [1.28, 6.4, 15.48], [3.51, 7.16, 15.53], [0.14, 7.16, 17.41], [-4.41, 3.2, 17.46], [4.64, 6.4, 17.46], [-2.12, 4.04, 17.51], [-1.07, 0.84, 19.38], [1.28, 6.4, 19.43], [-1.05, 3.2, 19.43], [-0.9, 10.36, 19.48], [-2.18, 3.96, 21.36], [4.64, 6.4, 21.41], [0.23, 9.6, 21.41], [0.2, 7.24, 21.46], [-5.49, 4.04, 23.34], [-1.05, 3.2, 23.39], [1.28, 6.4, 23.39], [3.51, 7.16, 23.44], [0.14, 7.15, 25.3], [0.23, 9.59, 25.38], [-8.81, 6.4, 25.36], [-2.13, 4.02, 25.39], [-1.08, 0.8, 27.29], [1.25, 6.42, 27.32], [-1.08, 3.17, 27.33], [-0.91, 10.4, 27.37], [-2.2, 3.97, 29.22], [-1.84, 6.49, 29.17], [0.16, 9.55, 29.29], [0.47, 7.29, 29.4], [-5.57, 9.08, 50.41], [-7.28, 5.74, 50.32], [-0.34, 7.77, 49.7], [-4.67, 5.74, 49.92], [-3.89, 7.88, 49.76], [-6.12, 4.84, 49.23], [-2.77, 9.82, 49.29], [-7.12, 7.94, 49.37], [-0.31, 9.85, 48.64], [-2.05, 7.3, 48.12], [-6.47, 5.63, 47.65], [-4.9, 8.26, 47.61], [-2.68, 9.27, 46.91], [-3.14, 5.19, 46.97], [-8.38, 6.34, 46.56], [-1.59, 6.26, 46.62], [-4.45, 10.58, 46.3], [-4.91, 6.45, 46.14], [-2.64, 7.47, 45.51], [-1.1, 10.08, 45.27], [-5.62, 8.48, 44.96], [-7.17, 5.9, 44.67], [-0.5, 7.95, 44.02], [-4.58, 5.74, 43.96], [-3.82, 7.86, 43.65], [-6.14, 4.66, 43.65], [-3.06, 9.99, 43.33], [-7.13, 7.77, 43.28], [-0.47, 9.82, 42.63], [-2.01, 7.25, 42.34], [-6.54, 5.65, 42.03], [-4.99, 8.22, 41.74], [-2.6, 9.37, 41.09], [-3.17, 5.19, 41.04], [-8.35, 6.26, 40.72], [-1.61, 6.26, 40.72], [-4.46, 10.54, 40.4], [-5.03, 6.35, 40.35], [-2.64, 7.51, 39.7], [-1.1, 10.08, 39.41], [-5.62, 8.48, 39.11], [-7.17, 5.9, 38.81], [-0.5, 7.95, 38.16], [-4.58, 5.74, 38.11], [-3.82, 7.86, 37.79], [-6.14, 4.66, 37.79], [-3.06, 9.99, 37.47], [-7.13, 7.77, 37.42], [-0.47, 9.82, 36.77], [-2.01, 7.25, 36.48], [-6.49, 5.67, 36.16], [-4.91, 8.3, 35.86], [-2.68, 9.32, 35.27], [-3.17, 5.15, 35.12], [-8.31, 6.2, 34.95], [-1.63, 6.29, 34.86], [-4.5, 10.59, 34.46], [-4.91, 6.5, 34.52], [-2.7, 7.48, 33.85], [-1.08, 10.08, 33.66], [-5.57, 8.53, 33.2], [-7.34, 5.9, 32.84], [-0.63, 7.78, 32.25], [-4.81, 5.82, 32.29], [-4.03, 7.86, 31.47], [-6.25, 4.58, 32.19], [-3.03, 9.9, 31.87], [-7.46, 8.03, 31.96], [-0.55, 10.1, 30.75], [-2.24, 6.73, 31.06], [-1.16, 5.88, 50.41], [-2.87, 2.54, 50.32], [-4.75, 10.97, 49.7], [-0.25, 2.54, 49.92], [0.53, 4.67, 49.76], [-1.71, 1.64, 49.23], [1.65, 6.62, 49.29], [-2.71, 4.74, 49.37], [4.1, 6.65, 48.64], [2.36, 4.1, 48.12], [-2.06, 2.42, 47.65], [-0.48, 5.06, 47.61], [1.73, 6.07, 46.91], [1.27, 1.99, 46.97], [-3.96, 3.14, 46.56], [-6.01, 9.46, 46.62], [-0.04, 7.38, 46.3], [-0.5, 3.25, 46.14], [1.77, 4.27, 45.51], [3.31, 6.88, 45.27], [-1.21, 5.28, 44.96], [-2.76, 2.7, 44.67], [-4.91, 11.16, 44.02], [-0.16, 2.54, 43.96], [0.6, 4.66, 43.65], [-1.73, 1.46, 43.65], [1.35, 6.79, 43.33], [-2.72, 4.57, 43.28], [3.95, 6.62, 42.63], [2.41, 4.05, 42.34], [-2.12, 2.45, 42.03], [-0.58, 5.02, 41.74], [1.81, 6.17, 41.09], [1.24, 1.99, 41.04], [-3.93, 3.06, 40.72], [-6.02, 9.46, 40.72], [-0.05, 7.34, 40.4], [-0.62, 3.15, 40.35], [1.77, 4.3, 39.7], [3.31, 6.88, 39.41], [-1.21, 5.28, 39.11], [-2.76, 2.7, 38.81], [-4.91, 11.16, 38.16], [-0.16, 2.54, 38.11], [0.6, 4.66, 37.79], [-1.73, 1.46, 37.79], [1.35, 6.79, 37.47], [-2.72, 4.57, 37.42], [3.95, 6.62, 36.77], [2.41, 4.05, 36.48], [-2.1, 2.5, 36.19], [-0.55, 5.07, 35.9], [1.68, 6.11, 35.24], [1.32, 1.91, 35.11], [-3.88, 3.0, 34.92], [-6.01, 9.5, 34.85], [-0.1, 7.39, 34.54], [-0.47, 3.25, 34.56], [1.7, 4.23, 33.83], [3.35, 7.22, 33.93], [-1.15, 5.28, 33.3], [-3.18, 2.61, 32.64], [-5.16, 10.95, 32.17], [-0.57, 2.74, 32.23], [0.19, 4.77, 31.39], [2.77, 7.7, 32.29], [1.47, 6.42, 32.24], [-2.9, 4.77, 31.91], [3.88, 6.76, 31.12], [1.99, 3.61, 30.76]], "relaxed_positions_A": [[1.37, 3.94, 7.19], [-2.8, 9.41, 7.99], [-5.17, 6.02, 8.01], [-3.1, 7.0, 7.49], [-6.55, 7.2, 9.48], [2.26, 3.27, 9.43], [-2.06, 6.39, 9.52], [-4.23, 10.42, 9.63], [-3.14, 7.22, 11.48], [-5.44, 6.41, 11.54], [-3.14, 9.58, 11.54], [1.19, 3.96, 11.56], [-4.27, 10.36, 13.45], [-2.09, 6.4, 13.5], [2.32, 3.2, 13.5], [-6.53, 7.24, 13.55], [1.25, 4.04, 15.43], [-3.14, 9.6, 15.48], [-5.46, 6.4, 15.48], [-3.22, 7.16, 15.53], [-6.59, 7.16, 17.41], [2.32, 3.2, 17.46], [-2.09, 6.4, 17.46], [-4.21, 10.44, 17.51], [-3.16, 7.24, 19.38], [-5.46, 6.4, 19.43], [-3.14, 9.6, 19.43], [1.19, 3.96, 19.48], [-4.27, 10.36, 21.36], [-2.09, 6.4, 21.41], [2.32, 3.2, 21.41], [-6.53, 7.24, 21.46], [1.25, 4.04, 23.34], [-3.14, 9.6, 23.39], [-5.46, 6.4, 23.39], [-3.22, 7.16, 23.44], [-6.58, 7.18, 25.31], [2.29, 3.23, 25.4], [-2.1, 6.38, 25.37], [-4.23, 10.44, 25.38], [-3.15, 7.23, 27.31], [-5.46, 6.4, 27.33], [-3.12, 9.59, 27.27], [1.15, 3.97, 27.46], [-4.24, 10.22, 29.21], [-4.07, 12.72, 29.21], [-6.44, 9.44, 29.26], [-6.39, 7.1, 29.46], [-5.36, 3.94, 7.19], [-0.71, 3.01, 7.99], [1.56, 6.02, 8.01], [3.63, 7.0, 7.49], [0.18, 7.2, 9.48], [-4.47, 3.27, 9.43], [-8.79, 6.39, 9.52], [-2.14, 4.02, 9.63], [-1.05, 0.82, 11.48], [1.29, 6.41, 11.54], [-1.05, 3.18, 11.54], [-0.9, 10.36, 11.56], [-2.18, 3.96, 13.45], [4.64, 6.4, 13.5], [0.23, 9.6, 13.5], [0.2, 7.24, 13.55], [-5.49, 4.04, 15.43], [-1.05, 3.2, 15.48], [1.28, 6.4, 15.48], [3.51, 7.16, 15.53], [0.14, 7.16, 17.41], [-4.41, 3.2, 17.46], [4.64, 6.4, 17.46], [-2.12, 4.04, 17.51], [-1.07, 0.84, 19.38], [1.28, 6.4, 19.43], [-1.05, 3.2, 19.43], [-0.9, 10.36, 19.48], [-2.18, 3.96, 21.36], [4.64, 6.4, 21.41], [0.23, 9.6, 21.41], [0.2, 7.24, 21.46], [-5.49, 4.04, 23.34], [-1.05, 3.2, 23.39], [1.28, 6.4, 23.39], [3.51, 7.16, 23.44], [0.13, 7.15, 25.31], [0.23, 9.59, 25.37], [-8.81, 6.4, 25.36], [-2.13, 4.02, 25.4], [-1.07, 0.81, 27.29], [1.27, 6.42, 27.32], [-1.06, 3.17, 27.33], [-0.91, 10.38, 27.39], [-2.17, 3.94, 29.24], [-1.78, 6.46, 29.19], [0.18, 9.55, 29.3], [0.52, 7.29, 29.44], [-5.58, 9.1, 50.41], [-7.29, 5.76, 50.32], [-0.35, 7.79, 49.7], [-4.68, 5.75, 49.92], [-3.9, 7.89, 49.76], [-6.14, 4.86, 49.23], [-2.78, 9.83, 49.29], [-7.13, 7.96, 49.37], [-0.32, 9.87, 48.64], [-2.07, 7.32, 48.12], [-6.48, 5.64, 47.65], [-4.91, 8.28, 47.61], [-2.69, 9.29, 46.91], [-3.15, 5.21, 46.97], [-8.39, 6.35, 46.56], [-1.61, 6.28, 46.62], [-4.47, 10.6, 46.3], [-4.92, 6.46, 46.14], [-2.65, 7.49, 45.51], [-1.11, 10.1, 45.27], [-5.64, 8.49, 44.96], [-7.18, 5.92, 44.67], [-0.51, 7.97, 44.02], [-4.59, 5.75, 43.96], [-3.83, 7.88, 43.65], [-6.15, 4.68, 43.65], [-3.07, 10.01, 43.33], [-7.14, 7.79, 43.28], [-0.48, 9.84, 42.63], [-2.02, 7.26, 42.34], [-6.55, 5.66, 42.03], [-5.01, 8.24, 41.74], [-2.62, 9.39, 41.09], [-3.19, 5.21, 41.04], [-8.36, 6.28, 40.72], [-1.62, 6.28, 40.72], [-4.47, 10.55, 40.4], [-5.04, 6.37, 40.35], [-2.66, 7.52, 39.7], [-1.11, 10.1, 39.41], [-5.64, 8.49, 39.11], [-7.18, 5.92, 38.81], [-0.51, 7.97, 38.16], [-4.59, 5.75, 38.11], [-3.83, 7.88, 37.79], [-6.15, 4.68, 37.79], [-3.07, 10.01, 37.47], [-7.14, 7.79, 37.42], [-0.48, 9.84, 36.77], [-2.02, 7.26, 36.48], [-6.52, 5.69, 36.18], [-4.93, 8.3, 35.88], [-2.7, 9.32, 35.25], [-3.19, 5.16, 35.16], [-8.33, 6.21, 34.93], [-1.64, 6.29, 34.85], [-4.51, 10.6, 34.46], [-4.92, 6.49, 34.53], [-2.73, 7.48, 33.86], [-1.1, 10.14, 33.68], [-5.59, 8.52, 33.22], [-7.39, 5.9, 32.81], [-0.65, 7.82, 32.23], [-4.81, 5.82, 32.34], [-4.03, 7.84, 31.45], [-6.26, 4.6, 32.17], [-3.0, 9.86, 31.89], [-7.49, 8.04, 31.92], [-0.54, 10.12, 30.76], [-2.23, 6.72, 31.09], [-1.17, 5.9, 50.41], [-2.88, 2.56, 50.32], [-4.76, 10.99, 49.7], [-0.27, 2.55, 49.92], [0.51, 4.69, 49.76], [-1.73, 1.66, 49.23], [1.63, 6.63, 49.29], [-2.72, 4.75, 49.37], [4.09, 6.67, 48.64], [2.34, 4.12, 48.12], [-2.07, 2.44, 47.65], [-0.5, 5.08, 47.61], [1.72, 6.08, 46.91], [1.26, 2.01, 46.97], [-3.98, 3.15, 46.56], [-6.02, 9.48, 46.62], [-0.06, 7.4, 46.3], [-0.51, 3.26, 46.14], [1.76, 4.28, 45.51], [3.3, 6.9, 45.27], [-1.23, 5.29, 44.96], [-2.77, 2.72, 44.67], [-4.93, 11.17, 44.02], [-0.18, 2.55, 43.96], [0.58, 4.68, 43.65], [-1.74, 1.48, 43.65], [1.34, 6.81, 43.33], [-2.73, 4.59, 43.28], [3.93, 6.64, 42.63], [2.39, 4.06, 42.34], [-2.14, 2.46, 42.03], [-0.6, 5.04, 41.74], [1.8, 6.19, 41.09], [1.22, 2.01, 41.04], [-3.95, 3.08, 40.72], [-6.04, 9.48, 40.72], [-0.06, 7.35, 40.4], [-0.63, 3.17, 40.35], [1.76, 4.32, 39.7], [3.3, 6.9, 39.41], [-1.23, 5.29, 39.11], [-2.77, 2.72, 38.81], [-4.93, 11.17, 38.16], [-0.18, 2.55, 38.11], [0.58, 4.68, 37.79], [-1.74, 1.48, 37.79], [1.34, 6.81, 37.47], [-2.73, 4.59, 37.42], [3.93, 6.64, 36.77], [2.39, 4.06, 36.48], [-2.12, 2.52, 36.21], [-0.57, 5.07, 35.92], [1.66, 6.12, 35.21], [1.3, 1.92, 35.13], [-3.9, 3.02, 34.9], [-6.03, 9.5, 34.83], [-0.12, 7.4, 34.56], [-0.49, 3.25, 34.55], [1.66, 4.22, 33.84], [3.34, 7.25, 33.94], [-1.18, 5.27, 33.32], [-3.2, 2.62, 32.67], [-5.13, 10.96, 32.12], [-0.6, 2.76, 32.25], [0.18, 4.79, 31.38], [2.74, 7.72, 32.28], [1.44, 6.43, 32.3], [-2.91, 4.76, 31.88], [3.85, 6.77, 31.13], [1.97, 3.61, 30.78]], "largest_force_eV_per_A": 0.073}, "run_times": ["structure search with the learned potential PET-MAD and D3 (236 atoms): 716 s on 16 vCPUs (AMD EPYC).", "r²SCAN+rVV10 potentials and edges of a bulk crystal in our DFT code, 2 runs (8 to 20 atoms): 8 to 10 s each on 16 vCPUs (AMD EPYC, Intel Xeon).", "HSE06 band edges of a bulk crystal in our DFT code (8 atoms): 18 s on 16 vCPUs (Intel Xeon).", "HSE06 band edges of a bulk crystal in our DFT code (20 atoms): 14 s on 60 vCPUs (Intel Xeon).", "r²SCAN+rVV10 relaxation of a slab in our DFT code, 5 runs (96 to 236 atoms): 105 to 1,814 s each on 16 vCPUs (Intel Xeon).", "r²SCAN+rVV10 single point of a slab in our DFT code, 5 runs (96 to 236 atoms): 179 to 870 s each on 16 vCPUs (Intel Xeon)."]}